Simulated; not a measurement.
{"property": "how strain changes a point defect's energies", "host": "germanium", "formula": "Ge", "defect": "Bi on a site of Ge paired with an interstitial H", "symbol": "Bi_Ge–H_i", "method": "Plane-wave PAW DFT, in a supercell of 256 sites with one k-point away from Γ, Gaussian smearing of 0.01 eV and no symmetry, at 0 K and without vibrations, dispersion or spin–orbit coupling. Each charge starts from its own lowest site, structure and spin, which a search of many sites, rebonded shapes and random moves had found in r²SCAN and HSE06, without strain and with an older build. HSE06 relaxed the atoms to 0.005 eV/Å without strain, and to 0.01 at each strain of the series. DD-r²SCAN and r²SCAN each moved the atoms again, without strain. Each method has its own lattice and elastic constants, and its cutoff's middle is 510 eV in HSE06, 570 eV in DD-r²SCAN and 570 eV in r²SCAN. DD-r²SCAN is a dielectric-dependent global hybrid on r²SCAN, whose 5.8% of exact exchange is the inverse of r²SCAN's optical permittivity. Each relaxed cell was searched for lower electronic states. A strained one starts from the unstrained structure and magnetic order, so another form may come lower under strain. Dipoles come from the stress less the perfect supercell's, averaged over the defect's own symmetry.", "known_error": "Against measurements, and as a share of their mean size, HSE06 missed the volumes of 12 dopants in Si, Ge, GaAs and diamond by 20% on average, the pressure shifts of 16 levels in Si, Ge, GaAs and InP by 19%, and the traceless dipoles of 6 defects in Si and diamond by 26%, with every clear sign right. Most of those levels' shifts are largely the band's own. No other host was checked, and so no oxide or nitride.", "definitions": "Strain and stress are positive in tension. The conventional cell's a lies along x and its b in the plane of x and y, and tensors are listed as xx, yy, zz, yz, xz and xy. The elastic dipole is minus the formation energy's slope in the strain, with the atoms' chemical potentials fixed. The relaxation volume is that energy's slope in the pressure, where 1 Å³ is 6.24 meV/GPa. It's the crystal's change of volume at a fixed number of sites. An atom's listed neighbours are only its nearest, and may leave out bonds that are over about a tenth longer. Germanium's gap and conduction edge are taken at L, as in the real crystal, though a method can put Γ lower. Under biaxial strain the crystal is a film on the named plane with a free face, and under uniaxial stress a bar along the named direction with free sides, both by linear elasticity. Slopes are for the printed orientation under each equivalent plane or direction. The series takes at each sign the one that lowers the energy most, as if the defect could turn.", "notes": ["In this host relaxation volumes, and the slopes that follow from them, depend on the supercell's size. In r²SCAN a larger supercell changed 9 of 13 tested states' relaxation volumes in this host by 12 to 36%."], "host_crystal": {"space_group": "Fd-3m", "a_b_c_Å": {"HSE06": [5.686, 5.686, 5.686], "DD-r²SCAN": [5.667, 5.667, 5.667], "r²SCAN": [5.676, 5.676, 5.676]}, "volume_per_atom_Å3": {"HSE06": 22.98, "DD-r²SCAN": 22.75, "r²SCAN": 22.86}, "bulk_modulus_GPa": {"HSE06": 72, "DD-r²SCAN": 74, "r²SCAN": 72}, "elastic_constants_in_HSE06_GPa": {"C11": 128, "C12": 44, "C44": 68}, "band_gap_eV": {"HSE06": 0.74, "DD-r²SCAN": 0.67, "r²SCAN": 0.43}, "gap_under_pressure_meV_per_GPa": {"HSE06": 51.2, "DD-r²SCAN": 48.4, "r²SCAN": 46.5}}, "states": [{"charge": 0, "net_spin_μB": 0, "structure_in_HSE06": {"point_group_within_0.04_Å": "3m", "in_words": "One H lies between the sites, with 1 Ge at 1.59 Å. One Bi has 3 Ge at 2.70 Å and 1 Ge at 3.07 Å, and lies 0.28 Å from a site of Ge, which in the perfect crystal has 4 neighbours at a mean 2.46 Å. The host's other largest moves are Ge by 0.89 Å.", "nearest_atoms_Å": ["H -1.35 -1.35 1.35", "Bi 1.35 1.35 -1.35", "Ge -0.43 -0.43 0.43", "Ge 3.02 0.04 -3.02", "Ge 0.04 3.02 -3.02", "Ge 3.02 3.02 -0.04"]}, "Bader_charges_and_volumes_in_HSE06": "H -0.40 e and 6.0 Å³; Bi +0.09 e and 33.5 Å³", "elastic_dipole_eV": {"HSE06": [8.4, 8.4, 8.4, -0.9, -0.9, 0.9], "DD-r²SCAN": [9.0, 9.0, 9.0, -1.0, -1.0, 1.0], "r²SCAN": [8.8, 8.8, 8.8, -0.9, -0.9, 0.9]}, "relaxation_volume_Å3": {"HSE06": 18.7, "DD-r²SCAN": 19.5, "r²SCAN": 19.8}, "slopes_of_the_formation_energy": {"meV_per_%_of_biaxial_strain": {"(0 0 1), (0 1 0), (1 0 0)": {"HSE06": -110, "DD-r²SCAN": -117, "r²SCAN": -115}}, "meV_per_%_of_strain_under_uniaxial_stress": {"[1 1 0], [1 0 -1], [0 1 -1]": {"HSE06": -63, "DD-r²SCAN": -67, "r²SCAN": -66}, "[1 -1 0], [0 1 1], [1 0 1]": {"HSE06": -44, "DD-r²SCAN": -47, "r²SCAN": -47}}}}], "agreement_of_the_methods": "Each of the defect's volumes and slopes has 3 methods. Of the 4 that aren't close to zero, they agree on every sign, and their range is a median 6% of the largest size.", "series_in_HSE06": {"hydrostatic_pressure": {"volume_change_%": [-1.5, 0.0, 1.5], "pressure_GPa": [1.12, 0.0, -1.04], "band_gap_eV": [0.796, 0.74, 0.686], "charge_0": {"change_in_formation_energy_meV": [128, 0, -125], "mean_distance_from_H_to_its_1_nearest_Ge_Å": [1.588, 1.588, 1.589], "mean_distance_from_Bi_to_its_3_nearest_Ge_Å": [2.686, 2.696, 2.707]}}, "biaxial_strain_on_(0 0 1)_unless_another_is_named": {"strain_%": [-2.0, -1.0, 0.0, 1.0, 2.0], "stress_GPa": [-3.05, -1.47, 0.0, 1.36, 2.62], "volume_change_per_unit_strain": 1.3, "band_gap_eV": [0.714, 0.735, 0.74, 0.598, 0.45], "charge_0": {"change_in_formation_energy_meV": [218, 110, 0, -111, -222], "mean_distance_from_H_to_its_1_nearest_Ge_Å": [1.586, 1.588, 1.588, 1.59, 1.589], "mean_distance_from_Bi_to_its_3_nearest_Ge_Å": [2.678, 2.687, 2.696, 2.706, 2.715]}}, "uniaxial_stress_along_[1 1 0]_unless_another_is_named": {"strain_%": [-1.0, 0.0, 1.0], "stress_GPa": [-1.42, 0.0, 1.35], "volume_change_per_unit_strain": 0.64, "band_gap_eV": [0.639, 0.74, 0.615], "charge_0": {"direction": ["[1 -1 0]", null, "[1 1 0]"], "change_in_formation_energy_meV": [43, 0, -65], "mean_distance_from_H_to_its_1_nearest_Ge_Å": [1.587, 1.588, 1.588], "mean_distance_from_Bi_to_its_3_nearest_Ge_Å": [2.691, 2.696, 2.699]}}}, "run_times": ["HSE06 relaxation and search for lower states of the perfect supercell, in the DFT code (256 atoms): 115 s on one H200.", "HSE06 relaxation and search for lower states, in the DFT code (257 atoms): 141 s on one H100.", "HSE06 relaxations and searches for lower states under strain of the perfect supercell, in the DFT code (256 atoms): 223 s on one H100.", "HSE06 relaxations and searches for lower states under strain of the perfect supercell, in the DFT code, 3 runs (256 atoms): 217 to 415 s each on one H200.", "HSE06 relaxations and searches for lower states under strain, in the DFT code (257 atoms): 999 s on one H100.", "DD-r²SCAN relaxation and search for lower states of the perfect supercell, in the DFT code (256 atoms): 132 s on one H200.", "DD-r²SCAN relaxation and search for lower states, in the DFT code (257 atoms): 160 s on one H100.", "r²SCAN relaxation and search for lower states of the perfect supercell, in the DFT code (256 atoms): 295 s on 32 vCPUs (AMD EPYC).", "r²SCAN relaxation and search for lower states, in the DFT code (257 atoms): 856 s on 32 vCPUs (AMD EPYC 9755)."]}